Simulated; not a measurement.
{"formula": "K2RuTe3O12", "space_group": "R-3m", "property": "effective masses", "method": {"name": "r²SCAN without spin–orbit coupling or phonons, as the bare bands' conductivity masses, averaged over each edge's carriers at 300 K", "program": "The DFT code and BoltzTraP2 26.3.1"}, "notes": ["A carrier's mass is the harmonic mean over directions.", "The distance to the next band is the least at one k-point, among the states within 0.1 eV of the edge.", "Spin–orbit coupling on its heavy atoms can change the masses markedly.", "The moments are held in their order, which a real crystal may have lost at 300 K. Another order, even of nearly the same energy, can halve or double a heavy mass.", "The remaining notes are on the crystal's structure and ground state.", "The magnetic orders were compared without spin–orbit coupling, which is strong on Ru, and can change which is lowest.", "r²SCAN can choose the wrong magnetic order, or give one to a crystal that really has none."], "caution": "Some of these results are doubtful; see the notes after them.", "values": {"electron_mass_mₑ": 5.1, "electron_masses_by_direction_mₑ": {"in the ab plane": 3.5, "along c": 48}, "electron_density_of_states_mass_mₑ": 7.8, "effective_density_of_conduction_states_at_300_K_per_cm3": 5.4e+20, "distance_to_the_next_conduction_band_of_its_spin_eV": 0.0, "hole_mass_mₑ": 8.0, "hole_masses_by_direction_mₑ": {"in the ab plane": 6.1, "along c": 21}, "hole_density_of_states_mass_mₑ": 10, "effective_density_of_valence_states_at_300_K_per_cm3": 8.3e+20, "distance_to_the_next_valence_band_of_its_spin_eV": 0.51}, "structure": {"cell": {"a": 7.216, "c": 17.121}, "sites": [["K", "6c", 0, 0, 0.3699], ["Ru", "3a", 0, 0, 0], ["Te", "9d", 0.5, 0, 0.5], ["O", "18h", 0.1312, 0.8688, 0.1903], ["O", "18h", 0.1356, 0.8644, 0.9414]], "relaxed_in": "r²SCAN", "starting_structure": "a guess, made by putting other elements into another crystal's structure, and relaxing or resizing it with learned potentials"}, "ground_state": {"method": "r²SCAN", "program": "dft", "energy_above_hull_meV_per_atom": 0, "magnetic_order": "antiferromagnetic"}, "notes_on_the_results": {"notes": ["The gap of these bands, 0.95 eV, is well under HSE06's, 2.31, so their edges may be other states than the real ones, or have other shapes.", "The magnetic cell is twice as large as the crystal's primitive cell. That folds the bands, so the next band can be the same one, brought from another wavevector.", "The remaining notes are on the crystal's structure and ground state.", "Without a U, the gap in r²SCAN of a compound with moments on an open d shell can be several times too narrow."], "on_the_method": {"known_error": "We have no test on magnets or on bands as narrow as its electrons' and holes', whose masses depend strongly on the functional, and whose real carriers often hop as small polarons."}}, "run_times": {"this_property": ["r²SCAN single point with band energies, 6 runs (36 atoms, 98 k-points, spin-polarised): from 8 s (bands at 1 k-point) to 2.5 min (bands at 320 k-points) on 16 vCPUs, summing to 7.6 min.", "BoltzTraP2, band interpolation and Boltzmann transport (36 atoms, 6 bands, 111 irreducible k-points): 4 s on 4 vCPUs (Intel Xeon).", "Together these used 2.0 vCPU-hours."]}}